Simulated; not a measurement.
{"formula": "Na4Ra3Sb4", "space_group": "Immm", "property": "Bader charges", "method": {"name": "r²SCAN+rVV10, with Bader's analysis of the density", "program": "our DFT code", "known_error": "In our tests on over 100 crystals, our DFT code's and VASP's mean charges of an element differed by 0.01 e in the median, and by about 0.3 e at most, in perchlorates, where our DFT code's match a calculation with all the electrons."}, "notes": ["Sites are numbered by element in the order of the structure's list, and are given only where an element's atoms differ by 0.05 e or more.", "A Bader charge is not an oxidation state: in a salt it's usually smaller, and in an alloy it also counts how the atoms share the space.", "Our own script averages the atoms' charges, and gives any maximum of the density on a bond between two like atoms of a non-metal or metalloid to those atoms.", "The values leave out spin–orbit coupling.", "The remaining notes are on the crystal's structure and ground state.", "Nearly all the compounds of Ra from which the hull is built are copies of like elements' compounds, so a missing competing phase is likelier than usual."], "caution": "The crystal's structure or ground state is in some doubt; see the notes after the results.", "values": {"mean_charges_e": {"Na": 0.77, "Ra": 1.29, "Sb": -1.74}, "charges_of_unlike_sites_e": {"Ra1": 1.33, "Ra2": 1.27, "Sb1": -1.39, "Sb2": -2.1}, "mean_basin_volumes_Å3": {"Na": 10.4, "Ra": 35.9, "Sb": 56.6}}, "structure": {"cell": {"a": 5.29, "b": 8.16, "c": 17.421}, "sites": [["Na", "8l", 0, 0.3022, 0.3246], ["Ra", "2a", 0, 0, 0], ["Ra", "4j", 0.5, 0, 0.3706], ["Sb", "4h", 0, 0.1764, 0.5], ["Sb", "4i", 0, 0, 0.2106]], "relaxed_in": "r²SCAN+rVV10", "starting_structure": "a guess, made by putting other elements into another crystal's structure, with its cell estimated from like compounds, by learned potentials and a fit to DFT's volumes"}, "ground_state": {"method": "r²SCAN+rVV10", "program": "our DFT code", "energy_above_hull_meV_per_atom": 0, "magnetic_order": "none"}, "notes_on_the_results": {"notes": ["The remaining notes are on the crystal's structure and ground state.", "In r²SCAN+rVV10, a gap as narrow as this crystal's is often half the real one, or less."]}, "run_times": {"this_property": ["Our DFT code, r²SCAN+rVV10 single point with Bader charges (11 atoms, 120 k-points): 71 s on 4 vCPUs (Intel Xeon)."]}}